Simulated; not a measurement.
{"series": "Selective deposition: MoCl₅ [molybdenum pentachloride] on a layer of each inhibitor on bare Ru(10-10)", "what_changes": "the inhibitor", "about": "These values are gathered from the members' own records, and the series may have further members that aren't given here. A pair of members is compared in the methods that have both. The methods disagree on it if two put it in opposite orders, each by more than any stated margin, and it's otherwise too close to tell if one is within that margin. Signs are counted likewise. A percentage is null where the mean size is within the margin. Agreement between methods doesn't show that they're right.", "quantities": [{"quantity": "the whole precursor's adsorption energy on the full layer, in eV", "methods_and_checks": ["Plane-wave PAW DFT on slabs in the DFT code. Learned potentials proposed the structures, r²SCAN+rVV10 converged them, and any other method is a single point on those. Energies have no zero-point terms. Each member has the fastest of its searched reactions, by transition-state theory at 250 °C and 10 Pa, so the sort can change along the series. A product can fall back until its by-product leaves, or until a further step uses it up, which is assumed to take a second. An H atom that splits off an arriving molecule on a metal is assumed not to return. The layer is one packing in a small periodic cell, on an ideal slab, and a missing molecule repeats in every cell. A real layer has a range of gaps, and boundaries and dirt, and can spread aside to make room. A co-reactant can also change it, as by hydrolysing a silane's remaining ligands. So these numbers don't say whether a real film grows. No barrier in a layer has been checked against a measurement. Forty cases on layers were searched again, from another seed and with twice the effort. In r²SCAN+rVV10, 76 bound states moved by 0.06 eV on average (5% of the binding), and three were lower by 0.2 to 0.9 eV. 126 reactions' tops moved by 0.15 eV (13% of their mean distance from the gas's level): 12 were lower by 0.2 to 1.3 eV, and 14 higher by 0.2 to 1.0. So the fastest rate at 250 °C moved over a hundredfold on 17 of 75 faces. Both searches share their potentials and their rules for sites, and can miss the same path. These are calculated steps on ideal slabs, and no forecast of whether or where a film grows, even where the methods agree. A rule that we built on such steps called 22 of 50 published cases of selective deposition rightly (44%), where always saying “no selectivity” gets 25."], "members": [{"member": "SiMe₃(NMe₂) [(dimethylamino)trimethylsilane]", "r²SCAN+rVV10": -5.54, "rev-vdW-DF2": -5.16, "optB88-vdW": -5.04}, {"member": "aniline", "note": "It's held by a transfer of charge, with no bond, and so this depends on its coverage.", "r²SCAN+rVV10": -2.1, "rev-vdW-DF2": -1.67, "optB88-vdW": -1.84}]}, {"quantity": "the energy of the fastest reaction's top on the full layer, from the reactants, in eV", "methods_and_checks": ["Plane-wave PAW DFT on slabs in the DFT code. Learned potentials proposed the structures, r²SCAN+rVV10 converged them, and any other method is a single point on those. Energies have no zero-point terms. Each member has the fastest of its searched reactions, by transition-state theory at 250 °C and 10 Pa, so the sort can change along the series. A product can fall back until its by-product leaves, or until a further step uses it up, which is assumed to take a second. An H atom that splits off an arriving molecule on a metal is assumed not to return. The layer is one packing in a small periodic cell, on an ideal slab, and a missing molecule repeats in every cell. A real layer has a range of gaps, and boundaries and dirt, and can spread aside to make room. A co-reactant can also change it, as by hydrolysing a silane's remaining ligands. So these numbers don't say whether a real film grows. No barrier in a layer has been checked against a measurement. Forty cases on layers were searched again, from another seed and with twice the effort. In r²SCAN+rVV10, 76 bound states moved by 0.06 eV on average (5% of the binding), and three were lower by 0.2 to 0.9 eV. 126 reactions' tops moved by 0.15 eV (13% of their mean distance from the gas's level): 12 were lower by 0.2 to 1.3 eV, and 14 higher by 0.2 to 1.0. So the fastest rate at 250 °C moved over a hundredfold on 17 of 75 faces. Both searches share their potentials and their rules for sites, and can miss the same path. These are calculated steps on ideal slabs, and no forecast of whether or where a film grows, even where the methods agree. A rule that we built on such steps called 22 of 50 published cases of selective deposition rightly (44%), where always saying “no selectivity” gets 25."], "members": [{"member": "SiMe₃(NMe₂) [(dimethylamino)trimethylsilane]", "note": "MoCl₅ → MoCl₄* + Cl*.", "r²SCAN+rVV10": -5.17, "rev-vdW-DF2": -4.76, "optB88-vdW": -4.65}, {"member": "aniline", "note": "[C₆H₆N]* + MoCl₅ → Cl* + [C₆H₆N]MoCl₄*, where the inhibitor's group is in square brackets.", "r²SCAN+rVV10": -1.42, "rev-vdW-DF2": -0.95, "optB88-vdW": -1.22}]}, {"quantity": "the whole precursor's adsorption energy on the layer with one molecule missing, in eV", "methods_and_checks": ["Plane-wave PAW DFT on slabs in the DFT code. Learned potentials proposed the structures, r²SCAN+rVV10 converged them, and any other method is a single point on those. Energies have no zero-point terms. Each member has the fastest of its searched reactions, by transition-state theory at 250 °C and 10 Pa, so the sort can change along the series. A product can fall back until its by-product leaves, or until a further step uses it up, which is assumed to take a second. An H atom that splits off an arriving molecule on a metal is assumed not to return. The layer is one packing in a small periodic cell, on an ideal slab, and a missing molecule repeats in every cell. A real layer has a range of gaps, and boundaries and dirt, and can spread aside to make room. A co-reactant can also change it, as by hydrolysing a silane's remaining ligands. So these numbers don't say whether a real film grows. No barrier in a layer has been checked against a measurement. Forty cases on layers were searched again, from another seed and with twice the effort. In r²SCAN+rVV10, 76 bound states moved by 0.06 eV on average (5% of the binding), and three were lower by 0.2 to 0.9 eV. 126 reactions' tops moved by 0.15 eV (13% of their mean distance from the gas's level): 12 were lower by 0.2 to 1.3 eV, and 14 higher by 0.2 to 1.0. So the fastest rate at 250 °C moved over a hundredfold on 17 of 75 faces. Both searches share their potentials and their rules for sites, and can miss the same path. These are calculated steps on ideal slabs, and no forecast of whether or where a film grows, even where the methods agree. A rule that we built on such steps called 22 of 50 published cases of selective deposition rightly (44%), where always saying “no selectivity” gets 25."], "members": [{"member": "SiMe₃(NMe₂) [(dimethylamino)trimethylsilane]", "r²SCAN+rVV10": -6.35, "rev-vdW-DF2": -6.0, "optB88-vdW": -5.82}, {"member": "aniline", "r²SCAN+rVV10": -3.48, "rev-vdW-DF2": -2.82, "optB88-vdW": -3.03}]}, {"quantity": "the energy of the fastest reaction's top on the layer with one molecule missing, from the reactants, in eV", "methods_and_checks": ["Plane-wave PAW DFT on slabs in the DFT code. Learned potentials proposed the structures, r²SCAN+rVV10 converged them, and any other method is a single point on those. Energies have no zero-point terms. Each member has the fastest of its searched reactions, by transition-state theory at 250 °C and 10 Pa, so the sort can change along the series. A product can fall back until its by-product leaves, or until a further step uses it up, which is assumed to take a second. An H atom that splits off an arriving molecule on a metal is assumed not to return. The layer is one packing in a small periodic cell, on an ideal slab, and a missing molecule repeats in every cell. A real layer has a range of gaps, and boundaries and dirt, and can spread aside to make room. A co-reactant can also change it, as by hydrolysing a silane's remaining ligands. So these numbers don't say whether a real film grows. No barrier in a layer has been checked against a measurement. Forty cases on layers were searched again, from another seed and with twice the effort. In r²SCAN+rVV10, 76 bound states moved by 0.06 eV on average (5% of the binding), and three were lower by 0.2 to 0.9 eV. 126 reactions' tops moved by 0.15 eV (13% of their mean distance from the gas's level): 12 were lower by 0.2 to 1.3 eV, and 14 higher by 0.2 to 1.0. So the fastest rate at 250 °C moved over a hundredfold on 17 of 75 faces. Both searches share their potentials and their rules for sites, and can miss the same path. These are calculated steps on ideal slabs, and no forecast of whether or where a film grows, even where the methods agree. A rule that we built on such steps called 22 of 50 published cases of selective deposition rightly (44%), where always saying “no selectivity” gets 25."], "members": [{"member": "SiMe₃(NMe₂) [(dimethylamino)trimethylsilane]", "note": "MoCl₅ → MoCl₄* + Cl*.", "r²SCAN+rVV10": -5.94, "rev-vdW-DF2": -5.53, "optB88-vdW": -5.36}, {"member": "aniline", "note": "MoCl₅ → MoCl₄* + Cl*. It's taken to have no barrier, which DFT didn't test. Somewhere on its path inhibitors have moved across the face, with no barrier calculated for that."}]}]}